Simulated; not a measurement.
{"material": "P4/mmm CoPt(001) on Fd-3m MgSc₂S₄(100)", "family": "metals on semiconductors and insulators", "design": {"substrate": "MgSc2S4", "film": "CoPt", "fit": 1}, "method": "One abrupt interface between two stoichiometric slabs in vacuum, at 0 K, with the film strained to the substrate. Indices are on the axes of each space group's standard setting. Each crystal was relaxed beforehand in r²SCAN+rVV10 in VASP. The learned potential PET-MAD ranked its faces and endings, and with D3 chose the arrangement, and but for magnetic metals and some other magnets set the film's thinning and inner displacements and each slab's far face, which DFT holds as they are. r²SCAN+rVV10 in our DFT code (PAW, 480 eV, dipole correction) relaxed up to 6 Å on each side of the interface, and the same atoms of each slab alone, for up to three pairs of endings. The values are those of the pair with the highest work of separation less the cost of its two cuts, which is the potential's less what the bare slabs gain in DFT. Band edges are those of the unstrained bulk crystals in HSE06, plus any spin–orbit shift from r²SCAN in VASP, lined up by the atoms' potentials in each slab's middle, and followed to the interface along any field there.", "check_against_measurements": {"summary": "The barriers were compared with published measurements on 249 pairs, whatever face was measured and with a pair's two barriers related by its measured gap, and were 0.45 eV off for electrons and 0.53 for holes (root mean square), with the largest misses on wide gaps. Their differences between two substrates under one metal beat predicting none, though for electrons only narrowly without the gaps of over 5 eV, but those between two metals on one substrate didn't: they were 0.44 eV off against 0.38, though 70% of those measured at 0.2 eV or more had the right sign. The works were compared with those of 62 pairs, mostly from liquid drops on ceramics or glass and then raised by 28% (the median by which the solid metals' calculated surface energies exceed their liquids' measured surface tensions), and were 0.76 J/m² too high on average, most of all on nitrides, SiC and diamond, and their differences were worse than predicting none (1.04 against 0.54 J/m²). The dipole is unchecked. Where two metals' barriers were calculated to differ by 0.65 eV or more, the measured difference was typically a third of that, so a ranking of metals is the calculation's, and may not hold in real contacts. The 25 electron barriers that were calculated at 0.6 eV or less, with 1.5 eV or more for holes, were 0.5 eV too low on average. About a fifth of the library was added after this comparison: most of its magnets, ordered alloys and semimetals, every crystal of over 24 atoms, and those with Pr, Nd or a noble gas. Eleven electron barriers with those metals, seven of them Cr's, were then 0.77 eV off, or 0.43 without Cr on BN, which was 2.2 eV too low. Three more were stopped unfinished.", "properties": {"electron barrier": {"bar": "missed, with an error in a change of substrate of 0.63 eV, against a bar of 0.40 and 1.31 for predicting no change", "least_change_taken_as_resolved": "0.65 eV"}, "hole barrier": {"bar": "missed, with an error in a change of substrate of 0.80 eV, against a bar of 0.40 and 1.71 for predicting no change", "least_change_taken_as_resolved": "0.8 eV"}}, "failed": {"a barrier's change between two metals on one substrate": "an error of 0.44 eV, against a bar of 0.40 and 0.38 for predicting no change", "work of separation": "an error in a change of 1.04 J/m², against a bar of 0.45 and 0.54 for predicting no change"}}, "known_limit": "Against measurements of liquid metals on crystals with a gap, this method's works of separation did worse than predicting no change. They are those of ideal, clean faces, and can be many times the measured ones, above all on diamond, SiC and nitrides. Our DFT code often warns that a k-mesh, which is shifted off Γ, lacks the crystal's symmetry. For 107 bulk crystals with that warning, the HSE06 gaps were within 0.1 eV of VASP's. Its effect on the slabs is untested.", "warnings": ["Nothing tests how far the two crystals would react in time, or whether this interface could be grown. Other faces, endings or oxygen contents can give very different values."], "caution": "Some of these results are doubtful; see the notes after them.", "substrate": {"formula": "MgSc2S4", "space_group": "Fd-3m", "lattice_lengths_A": [10.634, 10.634, 10.634], "face": "(100)", "cells_in_the_ending": 1, "outer_planes_before_relaxing": "ScS₂, Mg at 1.4 Å, Sc₂S₄ at 2.7 Å (the cut goes through a plane of Sc₂S₄, and leaves it partly filled, with ScS₂)", "on_the_relaxed_bare_face": "each element's outermost atom lies at a depth of 0.0 Å for S, 1.3 Å for Sc and 1.5 Å for Mg", "hse06_gap_eV": 2.61, "r2scan_rvv10_gap_without_spin_orbit_coupling_eV": 1.96, "spin_orbit_coupling_included": false, "bare_ionisation_energy_eV": 7.74, "bare_electron_affinity_eV": 5.13}, "film": {"formula": "CoPt", "space_group": "P4/mmm", "lattice_lengths_A": [2.672, 2.672, 3.711], "face": "(001)", "cells_in_the_ending": 1, "outer_planes_before_relaxing": "Co, Pt at 1.9 Å", "on_the_relaxed_bare_face": "each element's outermost atom lies at a depth of 0.0 Å for Co and 1.8 Å for Pt", "note": "The lattice lengths are the unstrained crystal's, and the bare levels the strained film's.", "bare_work_function_eV": 4.49}, "fit": "8 cells of CoPt(001) on 1 of MgSc₂S₄(100), with [1-10] along [011], in 56.5 Å² and 113 atoms; the film is strained by −0.5% and −0.5% in the plane and +0.5% along its normal", "values": {"electron_barrier_eV": 0.68, "hole_barrier_eV": 1.93, "work_of_separation_J_per_m2": 1.72, "shortest_distance_across_A": 2.27, "interface_dipole_eV": -1.32}, "standard_errors": {}, "definitions": {"electron_barrier_eV": "The substrate's conduction edge less the Fermi level.", "hole_barrier_eV": "The Fermi level less the substrate's valence edge.", "work_of_separation_J_per_m2": "The energy to part the interface into two relaxed slabs, with the film still strained.", "shortest_distance_across_A": "The shortest distance between an atom of the substrate and one of the film.", "interface_dipole_eV": "How far joining raises the film's levels against the substrate's, from where a common vacuum level puts them."}, "search": ["the learned potential PET-MAD, with D3's dispersion, relaxed 32 placings of 2 pairs of endings, and has a work of separation of 2.71 J/m² for this one", "MgSc₂S₄ ends, before relaxing and in one cell of its face, in ScS₂, Mg at 1.4 Å, Sc₂S₄ at 2.7 Å (the cut goes through a plane of Sc₂S₄, and leaves it partly filled, with ScS₂)", "CoPt ends, before relaxing and in one cell of its face, in Co, Pt at 1.9 Å", "the potential has no spin, and was given Ni in place of Co", "in the search, ferromagnetic CoPt kept its bulk's structure throughout"], "other_endings": ["in the same DFT with CoPt ending in Pt, Co at 1.9 Å, which ranks 0.25 J/m² behind: electron barrier 0.57 eV, hole barrier 2.04 eV, dipole −0.46 eV and work of separation 1.42 J/m², with a bare work function of 5.24 eV for CoPt and Pt–S nearest across (its joined cell's furthest atom, of Sc, moved 2.03 Å; less sure, for a rearranged joined cell and a rearranged bare slab)"], "bonding": "shortest distance across 2.27 Å (Co–S, the film's atom first); contacts within 1.17 times their covalent radii and 0.7 Å of both atoms' shortest: Co–S 14.1 per nm² at 2.27–2.37 Å, Co–Sc 7.1 per nm² at 2.71–2.75 Å, Co–Mg 7.1 per nm² at 2.84–2.88 Å", "structure": {"cell_A": [[7.52, 0.0, 0.0], [0.0, 7.52, 0.0], [0.0, 0.0, 46.08]], "symbols": "S Sc S Mg S S Sc Sc S S Mg S S Sc Sc S S Mg S S Sc Sc S S Mg S S Sc Sc S S Mg S S Sc Sc S S Mg S S Sc Sc S S Mg S Sc S Pt Co Pt Co Pt Co Pt Co Pt Co Pt Co Pt Co Pt Co Pt Co Pt Co Pt Co Pt Co Pt Co Pt Co Pt Co Pt Co Pt Co Pt Co Pt Co Pt Co Pt Co Pt Co Pt Co Pt Co Pt Co Pt Co Pt Co Pt Co Pt Co Pt Co Pt Co Pt Co", "substrate_atoms": 49, "positions_from_the_learned_potential_A": [[5.63, 0.38, 6.6], [3.73, 0.36, 7.89], [1.78, 1.71, 7.33], [7.42, 0.27, 8.11], [3.67, 5.58, 9.27], [3.92, 1.96, 9.84], [1.82, 3.39, 9.37], [5.59, 3.92, 9.83], [7.28, 2.04, 9.84], [0.04, 5.49, 9.52], [3.81, 7.32, 11.09], [5.8, 3.9, 12.29], [1.83, 3.77, 12.06], [0.12, 5.68, 12.2], [0.02, 1.95, 12.31], [1.79, 0.05, 12.36], [5.83, 7.51, 12.38], [3.76, 3.76, 13.6], [-0.0, 1.77, 14.85], [-0.0, 5.75, 14.85], [5.64, -0.0, 14.93], [1.88, -0.0, 14.93], [3.76, 5.75, 15.01], [3.76, 1.77, 15.01], [-0.0, 3.76, 16.26], [1.99, -0.0, 17.51], [5.53, -0.0, 17.51], [3.76, 1.88, 17.59], [3.76, 5.64, 17.59], [5.53, 3.76, 17.67], [1.99, 3.76, 17.67], [0.0, 0.0, 18.92], [3.73, 5.47, 20.14], [3.78, 2.05, 20.14], [1.85, 3.71, 20.23], [5.66, 3.8, 20.23], [7.46, 1.98, 20.39], [0.06, 5.54, 20.38], [3.77, 7.52, 21.33], [5.76, 3.88, 22.83], [1.76, 3.64, 22.82], [0.16, 5.63, 22.94], [7.36, 1.89, 22.94], [1.83, 0.15, 22.86], [5.69, 7.36, 22.88], [3.75, 3.77, 24.4], [1.78, 5.64, 25.31], [3.74, 0.01, 24.61], [5.68, 1.9, 25.31], [5.61, 5.65, 39.48], [5.61, 0.01, 37.62], [5.61, 5.65, 35.75], [5.61, 0.01, 33.89], [5.61, 5.65, 32.02], [5.61, 0.01, 30.15], [5.61, 5.65, 28.29], [5.61, 0.01, 26.42], [1.85, 5.65, 39.48], [1.85, 0.01, 37.62], [1.85, 5.65, 35.75], [1.85, 0.01, 33.89], [1.85, 5.65, 32.02], [1.85, 0.01, 30.15], [1.85, 5.65, 28.29], [1.85, 0.01, 26.42], [3.73, 3.77, 39.48], [3.73, 5.65, 37.62], [3.73, 3.77, 35.75], [3.73, 5.65, 33.89], [3.73, 3.77, 32.02], [3.73, 5.65, 30.15], [3.73, 3.77, 28.29], [3.73, 5.65, 26.42], [5.61, 1.89, 39.48], [5.61, 3.77, 37.62], [5.61, 1.89, 35.75], [5.61, 3.77, 33.89], [5.61, 1.89, 32.02], [5.61, 3.77, 30.15], [5.61, 1.89, 28.29], [5.61, 3.77, 26.42], [7.49, 3.77, 39.48], [7.49, 5.65, 37.62], [7.49, 3.77, 35.75], [7.49, 5.65, 33.89], [7.49, 3.77, 32.02], [7.49, 5.65, 30.15], [7.49, 3.77, 28.29], [7.49, 5.65, 26.42], [1.85, 1.89, 39.48], [1.85, 3.77, 37.62], [1.85, 1.89, 35.75], [1.85, 3.77, 33.89], [1.85, 1.89, 32.02], [1.85, 3.77, 30.15], [1.85, 1.89, 28.29], [1.85, 3.77, 26.42], [3.73, 0.01, 39.48], [3.73, 1.89, 37.62], [3.73, 0.01, 35.75], [3.73, 1.89, 33.89], [3.73, 0.01, 32.02], [3.73, 1.89, 30.15], [3.73, 0.01, 28.29], [3.73, 1.89, 26.42], [7.49, 0.01, 39.48], [7.49, 1.89, 37.62], [7.49, 0.01, 35.75], [7.49, 1.89, 33.89], [7.49, 0.01, 32.02], [7.49, 1.89, 30.15], [7.49, 0.01, 28.29], [7.49, 1.89, 26.42]], "relaxed_positions_A": [[5.63, 0.38, 6.6], [3.73, 0.36, 7.89], [1.78, 1.71, 7.33], [7.42, 0.27, 8.11], [3.67, 5.58, 9.27], [3.92, 1.96, 9.84], [1.82, 3.39, 9.37], [5.59, 3.92, 9.83], [7.28, 2.04, 9.84], [0.04, 5.49, 9.52], [3.81, 7.32, 11.09], [5.8, 3.9, 12.29], [1.83, 3.77, 12.06], [0.12, 5.68, 12.2], [0.02, 1.95, 12.31], [1.79, 0.05, 12.36], [5.83, 7.51, 12.38], [3.76, 3.76, 13.6], [0.0, 1.77, 14.85], [0.0, 5.75, 14.85], [5.64, 0.0, 14.93], [1.88, 0.0, 14.93], [3.76, 5.75, 15.01], [3.76, 1.77, 15.01], [0.0, 3.76, 16.26], [1.99, 0.0, 17.51], [5.53, 0.0, 17.51], [3.76, 1.88, 17.59], [3.76, 5.64, 17.59], [5.53, 3.76, 17.67], [1.99, 3.76, 17.67], [0.0, 0.0, 18.92], [3.73, 5.46, 20.12], [3.79, 2.06, 20.12], [1.84, 3.71, 20.23], [5.68, 3.81, 20.23], [7.45, 1.98, 20.36], [0.07, 5.54, 20.36], [3.77, 7.52, 21.27], [5.76, 3.9, 22.79], [1.75, 3.62, 22.79], [0.21, 5.66, 22.94], [7.31, 1.87, 22.95], [1.83, 0.18, 22.76], [5.69, 7.34, 22.78], [3.75, 3.77, 24.3], [1.75, 5.68, 25.22], [3.75, 0.01, 24.53], [5.71, 1.86, 25.22], [5.61, 5.65, 39.53], [5.61, 0.01, 37.66], [5.61, 5.65, 35.8], [5.61, 0.01, 33.93], [5.61, 5.65, 32.07], [5.61, -0.0, 30.22], [5.61, 5.65, 28.33], [5.61, -0.05, 26.54], [1.85, 5.65, 39.53], [1.85, 0.01, 37.66], [1.85, 5.65, 35.8], [1.85, 0.01, 33.93], [1.85, 5.65, 32.07], [1.85, 0.03, 30.22], [1.85, 5.65, 28.42], [1.86, 0.07, 26.53], [3.73, 3.77, 39.53], [3.73, 5.65, 37.66], [3.73, 3.77, 35.8], [3.73, 5.65, 33.93], [3.73, 3.77, 32.07], [3.75, 5.66, 30.21], [3.73, 3.77, 28.37], [3.75, 5.65, 26.48], [5.61, 1.89, 39.53], [5.61, 3.77, 37.66], [5.61, 1.89, 35.8], [5.61, 3.77, 33.93], [5.61, 1.89, 32.07], [5.63, 3.79, 30.22], [5.61, 1.89, 28.42], [5.54, 3.83, 26.51], [7.49, 3.77, 39.53], [7.49, 5.65, 37.66], [7.49, 3.77, 35.8], [7.49, 5.65, 33.93], [7.49, 3.77, 32.07], [7.47, 5.64, 30.21], [7.49, 3.77, 28.3], [7.4, 5.66, 26.5], [1.85, 1.89, 39.53], [1.85, 3.77, 37.66], [1.85, 1.89, 35.8], [1.85, 3.77, 33.93], [1.85, 1.89, 32.07], [1.84, 3.75, 30.22], [1.86, 1.89, 28.33], [1.93, 3.7, 26.51], [3.73, 0.01, 39.53], [3.73, 1.89, 37.66], [3.73, 0.01, 35.8], [3.73, 1.89, 33.93], [3.73, 0.01, 32.07], [3.71, 1.89, 30.21], [3.73, 0.01, 28.32], [3.72, 1.89, 26.49], [7.49, 0.01, 39.53], [7.49, 1.89, 37.66], [7.49, 0.01, 35.8], [7.49, 1.89, 33.93], [7.49, 0.01, 32.07], [7.51, 1.9, 30.21], [7.49, 0.01, 28.37], [7.59, 1.88, 26.49]], "largest_force_eV_per_A": 0.067}, "notes_on_the_results": {"warnings": ["MgSc₂S₄'s bare levels, and so the dipole, are those of its partly filled plane, and may be far from a real surface's. So may the line-up, where the crystals hardly bond.", "The joined cell has rearranged, moving an atom of Sc in MgSc₂S₄ by 2.1 Å, and another search could end elsewhere.", "Alone, the slab of MgSc₂S₄ has rearranged, moving an atom of S by 2.0 Å, much as in the joined cell. Its bare levels are that slab's, and the work is measured against it."]}, "run_times": ["structure search with the learned potential PET-MAD and D3 (113 atoms): 249 s on 16 vCPUs (AMD EPYC).", "r²SCAN+rVV10 potentials and edges of a bulk crystal in our DFT code (14 atoms): 10 s on 16 vCPUs (AMD EPYC).", "HSE06 band edges of a bulk crystal in our DFT code (14 atoms): 12 s on 16 vCPUs (AMD EPYC).", "r²SCAN+rVV10 relaxation of a slab in our DFT code, 5 runs (49 to 113 atoms): 28 to 3,553 s each on 16 vCPUs (Intel Xeon).", "r²SCAN+rVV10 single point of a slab in our DFT code, 2 runs (113 atoms): 404 to 1,018 s each on 60 vCPUs (AMD EPYC, Intel Xeon).", "r²SCAN+rVV10 single point of a slab in our DFT code, 3 runs (49 to 64 atoms): 28 to 61 s each on 16 vCPUs (Intel Xeon).", "r²SCAN+rVV10 single point of a slab in our DFT code, with no result as it stopped with an error, 4 runs: 628 to 2,849 s each on 16 vCPUs (Intel Xeon)."]}